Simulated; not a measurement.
{"material": "amorphous Ge₃₂Si₁₀Te₃₆.₅Se₂₁.₅", "family": "chalcogenide glasses", "design": {"Ge": 32, "As": 0, "Sb": 0, "Si": 10, "Ga": 0, "chalcogens": {"Te": 63, "Se": 37}}, "nominal_atomic_percent": {"Ge": 32, "Si": 10, "Te": 36.54, "Se": 21.46}, "method": "One small cell of this glass, which a learned potential quenched from the melt. r²SCAN-D3 in the DFT code relaxed the atoms without spin, in a cell whose volume the potential had set, and HSE06 was run on the result. A gap lies between a cell's highest filled and lowest empty levels at Γ. The gap without tail states leaves about four orbitals per hundred atoms out of each band. The formation energy is from the elements' crystals, with no correction. The quench is many orders of magnitude faster than any real melt's, and the glass has no hydrogen or pores, so a deposited film may be denser or lighter. This composition may crystallise or unmix when it is really melted. In tests r²SCAN-D3 lowered the potential's resting cells by 20 to 75 meV/atom, so the potential's structures are approximate.", "check_against_measurements": "None of these values has been checked against measurements.", "atoms_in_the_cell": {"Ge": 25, "Se": 17, "Si": 8, "Te": 29}, "shows_crystalline_order": false, "formation_energy_ev_per_atom": -0.045, "r2scan_gap_ev": 0.698, "r2scan_gap_without_tail_states_ev": 1.159, "hse06_gap_ev": 0.984, "hse06_gap_without_tail_states_ev": 1.51, "relaxation": {"converged": true, "steps": 26, "energy_change_ev": -2.025, "largest_force_left_ev_per_angstrom": 0.047}, "structure_from_the_learned_potential": {"cubic_cell_side_angstrom": 13.591, "positions_angstrom": {"Ge": [[3.109, 8.543, 13.09], [12.365, 13.337, 12.118], [13.075, 4.544, 4.596], [6.338, 2.951, 12.001], [12.835, 2.528, 1.208], [1.685, 8.747, 8.693], [13.19, 8.823, 11.351], [2.72, 6.167, 12.269], [11.861, 11.453, 2.78], [12.806, 7.712, 3.61], [13.385, 5.695, 9.897], [8.01, 5.877, 2.048], [9.571, 0.312, 1.639], [8.7, 7.793, 6.035], [5.95, 6.43, 0.593], [9.638, 11.888, 6.466], [6.462, 13.163, 8.487], [4.8, 2.04, 4.119], [8.211, 9.901, 2.913], [9.279, 2.312, 7.029], [4.164, 0.587, 8.311], [2.773, 12.343, 1.471], [2.085, 9.879, 1.314], [2.123, 6.602, 5.479], [8.892, 6.262, 8.063]], "Se": [[1.195, 13.509, 12.998], [3.337, 0.593, 5.958], [0.963, 5.903, 3.215], [7.029, 9.23, 7.123], [12.062, 0.038, 1.063], [2.747, 2.328, 2.72], [2.533, 12.848, 9.466], [10.449, 3.31, 1.362], [3.882, 5.816, 1.757], [3.127, 8.845, 3.216], [10.053, 11.143, 8.707], [3.64, 10.514, 6.356], [0.419, 8.71, 5.702], [2.488, 3.44, 12.886], [4.304, 4.144, 5.378], [12.815, 8.073, 9.067], [9.583, 11.37, 1.416]], "Si": [[3.902, 2.236, 11.458], [8.212, 9.822, 8.955], [3.846, 3.591, 1.211], [4.531, 12.333, 5.304], [6.442, 4.809, 5.651], [2.97, 0.066, 11.565], [2.03, 10.09, 4.758], [10.111, 2.718, 12.773]], "Te": [[1.987, 10.012, 11.212], [8.074, 3.084, 4.787], [5.529, 5.601, 11.705], [10.282, 9.816, 4.879], [8.782, 4.53, 11.759], [4.597, 12.327, 12.916], [8.859, 0.529, 12.628], [8.971, 7.781, 10.218], [12.313, 2.537, 11.595], [5.147, 12.273, 2.888], [8.035, 1.485, 9.219], [0.999, 12.231, 3.938], [11.049, 0.483, 6.277], [13.393, 6.502, 12.594], [9.315, 8.033, 1.288], [13.018, 2.076, 3.923], [6.502, 5.268, 8.124], [6.208, 2.759, 1.103], [10.896, 5.908, 4.35], [11.31, 10.438, 11.984], [6.76, 6.965, 4.279], [5.628, 8.979, 13.557], [0.702, 4.742, 6.849], [2.51, 6.285, 9.561], [6.54, 11.191, 10.26], [3.616, 3.002, 9.11], [13.027, 9.429, 1.322], [7.011, 12.77, 5.929], [10.657, 4.347, 8.02]]}}, "structure_relaxed_by_dft": {"cubic_cell_side_angstrom": 13.591, "positions_angstrom": {"Ge": [[2.797, 8.505, 0.048], [12.229, 0.061, 12.005], [12.939, 4.344, 4.89], [6.092, 3.426, 11.99], [12.604, 2.925, 1.039], [1.845, 8.697, 8.906], [13.317, 8.892, 11.627], [2.84, 6.193, 12.278], [11.785, 11.575, 2.838], [12.977, 7.648, 3.893], [13.135, 5.973, 9.874], [7.853, 5.865, 2.358], [9.729, 0.569, 1.648], [8.928, 7.778, 5.6], [5.845, 6.533, 0.892], [9.654, 11.58, 6.576], [6.549, 13.09, 8.178], [4.731, 1.725, 4.068], [8.627, 9.91, 3.312], [9.193, 2.412, 6.788], [4.229, 0.465, 8.112], [2.928, 12.855, 1.321], [1.805, 10.27, 1.877], [2.254, 6.133, 5.716], [8.77, 6.34, 7.726]], "Se": [[1.25, 0.133, 12.652], [3.228, 0.301, 5.861], [0.928, 5.595, 3.56], [7.783, 9.691, 6.849], [12.227, 0.386, 0.948], [2.664, 2.079, 2.473], [2.758, 12.702, 9.396], [10.181, 3.62, 1.087], [3.662, 5.676, 1.704], [2.837, 8.55, 3.344], [10.346, 11.269, 8.928], [3.848, 10.262, 6.536], [0.606, 8.288, 6.162], [2.604, 3.545, 12.627], [4.175, 3.893, 5.197], [12.916, 8.541, 9.289], [9.532, 11.536, 1.631]], "Si": [[4.013, 2.33, 11.129], [8.543, 9.913, 9.003], [3.819, 3.486, 1.12], [4.498, 12.023, 5.194], [6.237, 4.751, 5.609], [3.117, 0.139, 11.418], [2.095, 9.73, 5.11], [9.987, 2.788, 12.571]], "Te": [[2.162, 9.899, 11.459], [7.968, 3.201, 4.604], [5.573, 6.018, 11.854], [11.07, 9.959, 4.935], [8.47, 4.141, 11.142], [4.831, 12.791, 12.993], [9.049, 0.453, 12.575], [9.06, 7.653, 10.005], [12.336, 2.919, 11.636], [5.018, 11.735, 2.807], [8.186, 1.319, 8.944], [1.04, 11.774, 4.163], [10.753, 0.574, 5.65], [13.124, 6.469, 12.588], [9.149, 8.017, 1.471], [12.672, 1.97, 3.924], [6.423, 5.263, 8.053], [6.206, 2.764, 0.918], [10.978, 5.915, 4.288], [11.702, 10.592, 12.667], [6.474, 7.033, 4.468], [5.365, 9.042, 0.218], [0.623, 4.409, 7.09], [2.37, 6.104, 9.605], [6.481, 11.114, 9.938], [3.673, 2.944, 8.726], [12.751, 9.325, 1.507], [6.85, 12.832, 5.606], [10.549, 4.352, 7.946]]}}, "run_times": ["a learned potential's quench at 0.5 K/ps in LAMMPS, 4 melts to a run, 4 runs (400 to 401 atoms): 6,822 to 7,426 s each on 4 vCPUs (AMD EPYC).", "a learned potential's quench of 6 small cells in LAMMPS (79 atoms): 278 s on 4 vCPUs (AMD EPYC).", "r²SCAN-D3 relaxation, 6 runs (79 to 80 atoms): 119 to 247 s each on 16 vCPUs (AMD EPYC).", "r²SCAN-D3 single point, 6 runs (79 to 80 atoms): 12 to 20 s each on 16 vCPUs (AMD EPYC, Intel Xeon).", "HSE06 single point, 6 runs (79 to 80 atoms): 29 to 60 s each on 16 vCPUs (AMD EPYC)."]}